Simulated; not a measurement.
{"formula": "Ca8Ru3N8", "space_group": "C2/m", "property": "magnetic ground state among collinear orders", "method": {"name": "r²SCAN", "program": "dft", "known_error": "On insulators without a U in our tests, it told rightly whether a magnet has a net moment or is an antiferromagnet in 124 of 135, missed measured ordered moments by 0.4 μB on average, and gave an order to 9 of 22 that really have none. Its competing phases and elements may have used any of our builds. Put on one zero, their energies agreed within 0.13 meV per atom in nine of ten, but about one magnetic run in fifty ended in another state."}, "notes": ["The moments are spins alone, and a site's is that within a sphere whose radius is about 0.4 of its atom's shortest bond.", "A label such as Ru2 counts that element's sites, in the structure's order."], "caution": "Some of these results are doubtful; see the notes after them.", "structure": {"cell": {"a": 17.967, "b": 4.964, "c": 7.23, "beta": 104.99}, "sites": [["Ca", "4i", 0.0998, 0, 0.4661], ["Ca", "4i", 0.1643, 0, 0.9732], ["Ca", "4i", 0.3017, 0, 0.6958], ["Ca", "4i", 0.4773, 0, 0.2556], ["Ru", "2a", 0, 0, 0], ["Ru", "4i", 0.3121, 0, 0.287], ["N", "4i", 0.0261, 0, 0.7742], ["N", "4i", 0.2144, 0, 0.3292], ["N", "4i", 0.3288, 0, 0.0494], ["N", "4i", 0.4016, 0, 0.5077]], "relaxed_in": "r²SCAN", "starting_structure": "a guess, made by putting other elements into a known structure and scaling its cell"}, "values": {"magnetic_order": "antiferromagnetic", "kind_of_order_is_decided_in_this_method": true, "net_moment_μB_per_formula_unit": 0.0, "site_moments_μB": {"Ru2": [0.38, -0.38], "N2": [0.1, -0.1], "N3": [0.16, -0.16]}, "list_of_orders": [{"order": "the ground state's order (spins opposed in half of the Ru2–Ru2 pairs at 4.87 Å, all at 6.63 Å and none at 7.22 Å)", "energy_meV_per_magnetic_atom": -11.4}, {"order": "spins opposed in half of the Ru2–Ru2 pairs at 4.87 Å, none at 6.63 Å and all at 7.22 Å", "energy_meV_per_magnetic_atom": -11.1}, {"order": "spins opposed in half of the Ru2–Ru2 pairs at 4.87 Å, none at 6.63 Å and none at 7.22 Å", "energy_meV_per_magnetic_atom": -11.0}, {"order": "spins opposed in half of the Ru2–Ru2 pairs at 4.87 Å, all at 6.63 Å and all at 7.22 Å", "energy_meV_per_magnetic_atom": -10.3}, {"order": "spins opposed in all of the Ru2–Ru2 pairs at 4.87 Å, none at 6.63 Å and none at 7.22 Å", "energy_meV_per_magnetic_atom": -6.4}, {"order": "parallel spins", "energy_meV_per_magnetic_atom": 0}]}, "ground_state": {"method": "r²SCAN", "program": "dft", "energy_above_hull_meV_per_atom": 52}, "notes_on_the_results": {"notes": ["By their coarse meshes of k-points, the list's energies can be several meV off.", "Spins are opposed in half of the Ru2–Ru2 pairs at 4.86 Å and in half at 4.92 Å. The spins form (110) layers 1.8 to 3.0 Å apart, two up and two down.", "This is the lowest state found from 13 collinear starts. The list's distances and energies, per magnetic atom, are from rougher runs with fewer k-points, on the structure relaxed from parallel spins. With the two compared states relaxed and with the full k-points, this state lies 17.0 meV per magnetic atom below parallel spins. The list leaves out further states, from −1.8 up. The atoms that count as magnetic here are 2/3 of the Ru.", "Calculated moments can open a gap as narrow as this crystal's in one that is really a metal, as r²SCAN's do in TaSe₂, though a real gap may also be wider.", "The ground state leaves out spin–orbit coupling, which is strong on Ru, and can change or remove the moments, and with them the order and any gap."]}}